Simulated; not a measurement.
{"formula": "Ca3LaB24", "space_group": "Cmmm", "property": "orbital make-up of the electronic states", "method": {"name": "r²SCAN, with Löwdin's projections of the states", "program": "our DFT code", "known_error": "In our tests on 61 crystals, our DFT code and VASP agreed within 0.05 eV on a centre and 1 point on a share nine times in ten, but another choice of orbitals often changes a share by 10 to 60% of itself, and typically moves a centre by 0.1 eV, or by 0.3 for an early metal's d and 0.7 for a metal's p."}, "notes": ["Our DFT code projects the states on free atoms' orbitals, made orthogonal by Löwdin's method, and our own script averages over energy, so counts and shares are approximate.", "A shell's centre is the mean energy of the middle 80% of its filled states, over all its element's atoms, and its marks are the means around their 10% and 90% points. Its count includes its share of the bonds, so a formally empty shell has one too.", "Energies are from the Fermi level, and states are counted down to −12 eV, or −17 for La 5d and B 2p. A shell may have gaps between its marks, so its centre is a mean and needn't be a level. Weight in a distant band can pull a mark far out, and the centre too.", "Densities of states are of both spins, and are converged to about 5%, except beside narrow peaks and in dips. Those at the Fermi level are averaged over about 0.1 eV, so beside a steep edge they take in its tail.", "The rest of the states lies in shells that aren't named, such as most elements' outer s, or in no orbital, as between the atoms. Most metals' empty p shells aren't projected on, so their neighbours' counts and shares take in part of that weight.", "The empty d shell of Ca is projected on for the shares, and not for the counts.", "The d shells of Ca and La are wide enough to take in part of the neighbours' states, so their weight in the filled states and at the Fermi level can be too high.", "The f shell of La is empty in the free atom, so its count is mixed in from other states, and its weight in the filled states and at the Fermi level depends much on the projection."], "structure": {"cell": {"a": 8.277, "b": 11.699, "c": 5.856}, "sites": [["Ca", "2a", 0, 0, 0], ["Ca", "4j", 0, 0.2482, 0.5], ["La", "2b", 0.5, 0, 0], ["B", "4h", 0.1004, 0, 0.5], ["B", "4h", 0.3991, 0, 0.5], ["B", "8p", 0.1007, 0.2498, 0], ["B", "16r", 0.2496, 0.0748, 0.351], ["B", "16r", 0.2498, 0.1754, 0.1496]], "relaxed_in": "r²SCAN", "starting_structure": "a guess, made by putting other elements into another crystal's structure, and relaxing or resizing it with learned potentials"}, "values": {"filled_shells": {"La 5d": {"electrons_per_atom": 1.6, "centre_eV": -5.01, "lower_mark_eV": -10.1, "upper_mark_eV": -0.8}, "La 4f": {"electrons_per_atom": 0.2, "centre_eV": -3.15, "lower_mark_eV": -6.7, "upper_mark_eV": -0.8}, "B 2p": {"electrons_per_atom": 2.5, "centre_eV": -5.34, "lower_mark_eV": -11.5, "upper_mark_eV": -2.3}}, "states_at_the_fermi_level_per_eV_per_atom": 0.053, "mean_states_per_eV_per_atom_in_ranges_from_the_fermi_level": {"−1.5 to 0 eV": 0.052, "−0.3 to 0 eV": 0.048, "0 to 0.3 eV": 0.06, "0 to 1.5 eV": 0.12}, "shares_at_the_fermi_level_percent": {"B 2p": 51, "Ca 3d": 23, "La 5d": 20, "La 4f": 4, "the rest": 2}, "states_at_the_fermi_level_per_eV_per_atom_of_its_element": {"Ca 3d": 0.11, "La 5d": 0.29, "La 4f": 0.064, "B 2p": 0.032}}, "ground_state": {"method": "r²SCAN", "program": "our DFT code", "energy_above_hull_meV_per_atom": 0, "magnetic_order": "none"}, "notes_on_the_results": {"notes": ["Within 1.5 eV of the Fermi level the density of states, per eV and atom and averaged over about 0.1 eV, is highest (0.26) at the upper end of that range. Within 1.5 eV of the Fermi level it is lowest (0.023) at −0.95 eV."]}, "run_times": {"this_property": ["Our DFT code, r²SCAN single point with density of states, 2 runs (28 atoms, 6×6×6 k-mesh, 1,100-point k-mesh for the density of states): 34 to 40 s each on 16 vCPUs (AMD EPYC).", "Of these, the runs added for the analysis of the shells (methods run: r²SCAN) used 11 vCPU-minutes.", "Of these, the runs added for the analysis of the Fermi level (methods run: r²SCAN) used 9.1 vCPU-minutes.", "A calculation may also rest on runs that weren't added for it."]}}